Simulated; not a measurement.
{"material": "Pnma LaAsTe(001) on Pbam Bi₂Al₄O₉(001)", "family": "junctions of semiconductors and insulators", "design": {"substrate": "Bi2Al4O9", "film": "LaAsTe", "fit": 1}, "method": "One abrupt interface between two stoichiometric slabs in vacuum, at 0 K, with the film strained to the substrate. Indices are on the axes of each space group's standard setting. Each crystal was relaxed beforehand in r²SCAN+rVV10 in VASP. The learned potential PET-MAD ranked its faces and endings, and with D3 chose the arrangement, and but for magnetic metals and some other magnets set the film's thinning and inner displacements and each slab's far face, which DFT holds as they are. r²SCAN+rVV10 in our DFT code (PAW, 480 eV, dipole correction) relaxed up to 6 Å on each side of the interface, and the same atoms of each slab alone, for up to three pairs of endings. The values are those of the pair with the highest work of separation less the cost of its two cuts, which is the potential's less what the bare slabs gain in DFT. Band edges are those of the unstrained bulk crystals in HSE06, plus any spin–orbit shift from r²SCAN in VASP, lined up by the atoms' potentials in each slab's middle, and followed to the interface along any field there.", "check_against_measurements": {"summary": "The valence offsets were compared with published measurements on 103 pairs, whatever face was measured, and the conduction offsets on 40, many of them derived from measured gaps. They were 0.91 and 0.93 eV off (root mean square). Half of the valence offsets were within 0.38 eV, but 19 missed by over 1 eV, and the worst by 3.9 eV. Sorted afterwards, those with a face that is said to be made neutral by a partly filled plane, or with a warning of a field, did no better than predicting no change, and those with a gap of over 6 eV were about 1.2 eV off. The work and the dipole are unchecked. About a fifth of the library was added after this comparison: most of its magnets, ordered alloys and semimetals, every crystal of over 24 atoms, and those with Pr, Nd or a noble gas.", "properties": {"valence offset": {"bar": "missed, with a mean error in a change of 0.92 eV, against a bar of 0.35 and 1.76 for predicting no change", "least_change_taken_as_resolved": "0.95 eV"}, "conduction offset": {"bar": "missed, with a mean error in a change of 0.70 eV, against a bar of 0.35 and 1.42 for predicting no change", "least_change_taken_as_resolved": "0.95 eV"}}}, "warnings": ["Spin–orbit coupling may close or invert LaAsTe's gap, which these edges don't allow for, so they may be out by a few tenths of an eV.", "Only those faces of Bi₂Al₄O₉ that have small cells were tried, so it may have one of lower energy.", "Nothing tests how far the two crystals would react in time, or whether this interface could be grown. Other faces, endings or oxygen contents can give very different values."], "caution": "Some of these results are doubtful; see the notes after them.", "substrate": {"formula": "Bi2Al4O9", "space_group": "Pbam", "lattice_lengths_A": [7.695, 8.102, 5.677], "face": "(001)", "cells_in_the_ending": 1, "outer_planes_before_relaxing": "Bi₂O₂, Al₂O₄ at 1.4 Å, Al₄O₆ at 2.8 Å (the cut goes through a plane of Bi₄O₄, and leaves it partly filled, with Bi₂O₂)", "on_the_relaxed_bare_face": "each element's outermost atom lies at a depth of 0.0 Å for O, 0.1 Å for Bi and 1.6 Å for Al", "hse06_gap_eV": 3.86, "r2scan_rvv10_gap_without_spin_orbit_coupling_eV": 3.17, "spin_orbit_coupling_included": true, "bare_ionisation_energy_eV": 5.95, "bare_electron_affinity_eV": 2.09}, "film": {"formula": "LaAsTe", "space_group": "Pnma", "lattice_lengths_A": [7.898, 4.183, 10.36], "face": "(001)", "cells_in_the_ending": 1, "outer_planes_before_relaxing": "LaTe, As at 1.2 Å, As at 2.0 Å", "on_the_relaxed_bare_face": "each element's outermost atom lies at a depth of 0.0 Å for Te, 0.5 Å for La and 1.2 Å for As", "note": "The lattice lengths are the unstrained crystal's, and the bare levels the strained film's.", "hse06_gap_eV": 0.46, "r2scan_rvv10_gap_without_spin_orbit_coupling_eV": 0.27, "spin_orbit_coupling_included": true, "bare_ionisation_energy_eV": 4.02, "bare_electron_affinity_eV": 3.57}, "fit": "2 cells of LaAsTe(001) on 1 of Bi₂Al₄O₉(001), with [100] along [100], in 62.3 Å² and 180 atoms; the film is strained by −2.6% and −3.2% in the plane and +2.4% along its normal", "values": {"valence_offset_eV": 2.26, "conduction_offset_eV": -1.14, "work_of_separation_J_per_m2": 1.16, "shortest_distance_across_A": 2.26, "interface_dipole_eV": 0.34, "alignment": "straddling (type I), with the lower conduction edge in LaAsTe and the higher valence edge in LaAsTe"}, "standard_errors": {}, "definitions": {"valence_offset_eV": "The film's valence edge less the substrate's.", "conduction_offset_eV": "The film's conduction edge less the substrate's.", "work_of_separation_J_per_m2": "The energy to part the interface into two relaxed slabs, with the film still strained.", "shortest_distance_across_A": "The shortest distance between an atom of the substrate and one of the film.", "interface_dipole_eV": "How far joining raises the film's levels against the substrate's, from where a common vacuum level puts them."}, "search": ["the learned potential PET-MAD, with D3's dispersion, relaxed 32 placings, and has a work of separation of 1.22 J/m² for this one", "Bi₂Al₄O₉ ends, before relaxing and in one cell of its face, in Bi₂O₂, Al₂O₄ at 1.4 Å, Al₄O₆ at 2.8 Å (the cut goes through a plane of Bi₄O₄, and leaves it partly filled, with Bi₂O₂)", "LaAsTe ends, before relaxing and in one cell of its face, in LaTe, As at 1.2 Å, As at 2.0 Å"], "other_endings": [], "bonding": "shortest distance across 2.26 Å (La–O, the film's atom first); contacts within 1.17 times their covalent radii and 0.7 Å of both atoms' shortest: La–O 8.0 per nm² at 2.26–2.75 Å, Te–Bi 3.2 per nm² at 2.88–2.99 Å, As–Bi 3.2 per nm² at 2.95 Å", "structure": {"cell_A": [[7.695, 0.0, 0.0], [0.0, 8.102, 0.0], [0.0, 0.0, 64.0]], "symbols": "Bi Bi O O O O O O Al Al Al Al Al Al O O O O O O Al Al O O O O Bi Bi Bi Bi O O O O O O O O Al Al Al Al Al Al O O O O O O Al Al O O O O Bi Bi Bi Bi O O O O O O O O Al Al Al Al Al Al O O O O O O Al Al O O O O Bi Bi Bi Bi O O O O O O O O Al Al Al Al Al Al O O O O O O Al Al O O O O Bi Bi O O La Te As As Te La La Te As As Te La La Te As As Te La La Te As As Te La La Te As As Te La La Te As As Te La La Te As As Te La La Te As As Te La La Te As As Te La La Te As As Te La", "substrate_atoms": 120, "positions_from_the_learned_potential_A": [[6.68, 5.65, 7.62], [4.87, 1.59, 7.61], [6.65, 7.71, 7.49], [4.89, 3.66, 7.49], [6.57, 1.71, 8.92], [0.59, 6.31, 8.88], [4.98, 5.76, 8.92], [3.26, 2.25, 8.88], [7.45, 0.03, 9.06], [4.09, 4.07, 9.06], [6.63, 2.75, 10.38], [1.17, 5.35, 10.28], [2.68, 1.3, 10.28], [4.91, 6.8, 10.38], [0.11, 4.0, 10.52], [3.73, 8.05, 10.53], [6.52, 7.49, 10.45], [1.0, 0.72, 10.19], [2.84, 4.77, 10.19], [5.02, 3.43, 10.45], [0.0, 0.01, 11.71], [3.84, 4.06, 11.71], [1.03, 6.47, 11.68], [6.77, 1.68, 11.79], [2.82, 2.42, 11.68], [4.78, 5.73, 11.79], [6.41, 5.39, 13.17], [1.28, 2.71, 13.17], [2.56, 6.76, 13.17], [5.13, 1.34, 13.17], [6.59, 7.55, 13.17], [1.1, 0.55, 13.17], [2.75, 4.61, 13.17], [4.95, 3.5, 13.17], [6.72, 1.67, 14.59], [0.97, 6.43, 14.59], [4.82, 5.72, 14.59], [2.87, 2.38, 14.59], [0.0, 0.0, 14.64], [3.85, 4.05, 14.64], [6.55, 2.74, 16.01], [1.14, 5.36, 16.01], [2.7, 1.31, 16.01], [4.99, 6.79, 16.01], [0.0, 4.05, 16.01], [3.85, 0.0, 16.01], [6.64, 7.4, 16.01], [1.06, 0.71, 16.01], [2.79, 4.76, 16.01], [4.91, 3.34, 16.01], [0.0, 0.0, 17.37], [3.85, 4.05, 17.37], [0.97, 6.43, 17.42], [6.72, 1.67, 17.42], [2.87, 2.38, 17.42], [4.82, 5.72, 17.42], [6.41, 5.39, 18.84], [1.28, 2.71, 18.84], [2.56, 6.76, 18.84], [5.13, 1.34, 18.84], [6.59, 7.55, 18.84], [1.1, 0.55, 18.84], [2.75, 4.61, 18.84], [4.95, 3.5, 18.84], [6.72, 1.67, 20.26], [0.97, 6.43, 20.26], [4.82, 5.72, 20.26], [2.87, 2.38, 20.26], [0.0, 0.0, 20.32], [3.85, 4.05, 20.32], [6.55, 2.74, 21.68], [1.14, 5.36, 21.68], [2.7, 1.31, 21.68], [4.99, 6.79, 21.68], [0.0, 4.05, 21.68], [3.85, 0.0, 21.68], [6.64, 7.4, 21.68], [1.06, 0.71, 21.68], [2.79, 4.76, 21.68], [4.91, 3.34, 21.68], [0.0, 0.0, 23.04], [3.85, 4.05, 23.04], [0.97, 6.43, 23.1], [6.72, 1.67, 23.1], [2.87, 2.38, 23.1], [4.82, 5.72, 23.1], [6.42, 5.36, 24.5], [1.29, 2.73, 24.54], [2.59, 6.78, 24.52], [5.1, 1.32, 24.47], [6.59, 7.53, 24.5], [1.11, 0.57, 24.49], [2.75, 4.61, 24.56], [4.94, 3.49, 24.53], [6.68, 1.69, 25.9], [1.0, 6.45, 25.97], [4.88, 5.64, 26.01], [2.88, 2.44, 26.03], [7.69, 0.01, 25.89], [3.85, 4.04, 25.99], [6.57, 2.75, 27.33], [1.08, 5.4, 27.42], [2.79, 1.17, 27.28], [5.0, 6.88, 27.3], [0.05, 4.02, 27.26], [3.85, 8.03, 26.72], [6.63, 7.47, 27.27], [1.09, 0.77, 27.22], [2.76, 4.78, 27.5], [4.95, 3.46, 27.44], [0.01, 0.15, 28.48], [4.13, 4.54, 28.57], [0.75, 6.49, 28.84], [6.56, 1.61, 28.72], [3.26, 1.48, 28.97], [4.77, 6.14, 28.94], [1.65, 2.64, 30.2], [1.73, 6.96, 30.69], [0.85, 0.71, 29.97], [4.06, 3.82, 30.18], [0.51, 3.51, 55.94], [5.97, 5.54, 56.51], [3.52, 3.5, 55.23], [2.2, 5.53, 54.29], [7.37, 3.51, 52.93], [4.96, 5.53, 53.14], [1.18, 5.53, 50.99], [3.64, 3.5, 50.97], [6.07, 5.58, 49.79], [7.44, 3.46, 48.94], [2.16, 5.55, 47.76], [4.62, 3.52, 47.74], [0.77, 3.52, 45.69], [6.01, 5.55, 45.66], [3.59, 3.46, 44.48], [2.22, 5.58, 43.64], [7.49, 3.5, 42.46], [5.03, 5.53, 42.43], [1.18, 5.53, 40.38], [3.64, 3.5, 40.36], [6.07, 5.58, 39.17], [7.44, 3.46, 38.33], [2.16, 5.55, 37.15], [4.62, 3.52, 37.13], [0.73, 3.51, 35.09], [5.97, 5.56, 35.1], [3.71, 3.55, 33.8], [2.18, 5.45, 33.2], [7.13, 3.53, 32.03], [4.84, 5.54, 31.52], [0.51, 7.56, 55.94], [5.97, 1.49, 56.51], [3.52, 7.55, 55.23], [2.2, 1.48, 54.29], [7.37, 7.56, 52.93], [4.96, 1.48, 53.14], [1.18, 1.47, 50.99], [3.64, 7.55, 50.97], [6.07, 1.53, 49.79], [7.44, 7.51, 48.94], [2.16, 1.5, 47.76], [4.62, 7.57, 47.74], [0.77, 7.57, 45.69], [6.01, 1.5, 45.66], [3.59, 7.51, 44.48], [2.22, 1.53, 43.64], [7.49, 7.55, 42.46], [5.03, 1.47, 42.43], [1.18, 1.47, 40.38], [3.64, 7.55, 40.36], [6.07, 1.53, 39.17], [7.44, 7.51, 38.33], [2.16, 1.5, 37.15], [4.62, 7.57, 37.13], [0.79, 7.58, 35.08], [5.97, 1.48, 35.08], [3.64, 7.58, 33.65], [2.33, 1.65, 32.89], [7.07, 7.63, 32.21], [5.04, 1.66, 30.36]], "relaxed_positions_A": [[6.68, 5.65, 7.62], [4.87, 1.59, 7.61], [6.65, 7.71, 7.49], [4.89, 3.66, 7.49], [6.57, 1.71, 8.92], [0.59, 6.31, 8.88], [4.98, 5.76, 8.92], [3.26, 2.25, 8.88], [7.45, 0.03, 9.06], [4.09, 4.07, 9.06], [6.63, 2.75, 10.38], [1.17, 5.35, 10.28], [2.68, 1.3, 10.28], [4.91, 6.8, 10.38], [0.11, 4.0, 10.52], [3.73, 8.05, 10.53], [6.52, 7.49, 10.45], [1.0, 0.72, 10.19], [2.84, 4.77, 10.19], [5.02, 3.43, 10.45], [0.0, 0.01, 11.71], [3.84, 4.06, 11.71], [1.03, 6.47, 11.68], [6.77, 1.68, 11.79], [2.82, 2.42, 11.68], [4.78, 5.73, 11.79], [6.41, 5.39, 13.17], [1.28, 2.71, 13.17], [2.56, 6.76, 13.17], [5.13, 1.34, 13.17], [6.59, 7.55, 13.17], [1.1, 0.55, 13.17], [2.75, 4.61, 13.17], [4.95, 3.5, 13.17], [6.72, 1.67, 14.59], [0.97, 6.43, 14.59], [4.82, 5.72, 14.59], [2.87, 2.38, 14.59], [0.0, 0.0, 14.64], [3.85, 4.05, 14.64], [6.55, 2.74, 16.01], [1.14, 5.36, 16.01], [2.7, 1.31, 16.01], [4.99, 6.79, 16.01], [0.0, 4.05, 16.01], [3.85, 0.0, 16.01], [6.64, 7.4, 16.01], [1.06, 0.71, 16.01], [2.79, 4.76, 16.01], [4.91, 3.34, 16.01], [0.0, 0.0, 17.37], [3.85, 4.05, 17.37], [0.97, 6.43, 17.42], [6.72, 1.67, 17.42], [2.87, 2.38, 17.42], [4.82, 5.72, 17.42], [6.41, 5.39, 18.84], [1.28, 2.71, 18.84], [2.56, 6.76, 18.84], [5.13, 1.34, 18.84], [6.59, 7.55, 18.84], [1.1, 0.55, 18.84], [2.75, 4.61, 18.84], [4.95, 3.5, 18.84], [6.72, 1.67, 20.26], [0.97, 6.43, 20.26], [4.82, 5.72, 20.26], [2.87, 2.38, 20.26], [0.0, 0.0, 20.32], [3.85, 4.05, 20.32], [6.55, 2.74, 21.68], [1.14, 5.36, 21.68], [2.7, 1.31, 21.68], [4.99, 6.79, 21.68], [0.0, 4.05, 21.68], [3.85, 0.0, 21.68], [6.64, 7.4, 21.68], [1.06, 0.71, 21.68], [2.79, 4.76, 21.68], [4.91, 3.34, 21.68], [0.0, 0.0, 23.04], [3.85, 4.05, 23.04], [0.97, 6.43, 23.1], [6.72, 1.67, 23.1], [2.87, 2.38, 23.1], [4.82, 5.72, 23.1], [6.42, 5.36, 24.51], [1.3, 2.73, 24.56], [2.58, 6.78, 24.53], [5.1, 1.32, 24.48], [6.59, 7.53, 24.5], [1.12, 0.56, 24.49], [2.75, 4.61, 24.55], [4.94, 3.49, 24.53], [6.68, 1.68, 25.9], [1.0, 6.45, 25.97], [4.88, 5.65, 26.01], [2.89, 2.44, 26.03], [7.7, 0.01, 25.9], [3.85, 4.04, 26.0], [6.57, 2.75, 27.33], [1.08, 5.39, 27.42], [2.8, 1.17, 27.29], [5.01, 6.88, 27.31], [0.04, 4.02, 27.21], [3.86, 8.04, 26.7], [6.64, 7.46, 27.28], [1.1, 0.76, 27.21], [2.76, 4.78, 27.48], [4.95, 3.46, 27.44], [0.02, 0.14, 28.49], [4.12, 4.54, 28.58], [0.78, 6.48, 28.83], [6.57, 1.62, 28.72], [3.26, 1.47, 28.98], [4.76, 6.14, 28.92], [1.64, 2.64, 30.24], [1.75, 6.97, 30.69], [0.86, 0.71, 29.96], [4.04, 3.83, 30.18], [0.45, 3.5, 55.98], [5.91, 5.53, 56.55], [3.46, 3.5, 55.27], [2.15, 5.53, 54.33], [7.31, 3.5, 52.98], [4.9, 5.52, 53.19], [1.12, 5.52, 51.03], [3.58, 3.5, 51.01], [6.01, 5.58, 49.83], [7.38, 3.45, 48.98], [2.1, 5.54, 47.81], [4.56, 3.52, 47.79], [0.71, 3.51, 45.73], [5.95, 5.54, 45.7], [3.53, 3.46, 44.53], [2.16, 5.58, 43.68], [7.43, 3.5, 42.5], [4.97, 5.52, 42.48], [1.12, 5.52, 40.42], [3.58, 3.5, 40.4], [6.01, 5.58, 39.22], [7.38, 3.45, 38.37], [2.1, 5.54, 37.2], [4.56, 3.52, 37.17], [0.67, 3.51, 35.15], [5.88, 5.55, 35.11], [3.64, 3.52, 33.86], [2.11, 5.48, 33.22], [7.14, 3.51, 32.08], [4.82, 5.48, 31.59], [0.45, 7.55, 55.98], [5.91, 1.48, 56.55], [3.46, 7.55, 55.27], [2.15, 1.48, 54.33], [7.31, 7.55, 52.98], [4.9, 1.47, 53.19], [1.12, 1.47, 51.03], [3.58, 7.55, 51.01], [6.01, 1.53, 49.83], [7.38, 7.5, 48.98], [2.1, 1.49, 47.81], [4.56, 7.57, 47.79], [0.71, 7.56, 45.73], [5.95, 1.49, 45.7], [3.53, 7.51, 44.53], [2.16, 1.52, 43.68], [7.43, 7.55, 42.5], [4.97, 1.47, 42.48], [1.12, 1.47, 40.42], [3.58, 7.55, 40.4], [6.01, 1.53, 39.22], [7.38, 7.5, 38.37], [2.1, 1.49, 37.2], [4.56, 7.57, 37.17], [0.69, 7.58, 35.13], [5.89, 1.48, 35.1], [3.6, 7.62, 33.65], [2.2, 1.61, 32.95], [7.05, 7.58, 32.18], [5.03, 1.65, 30.37]], "largest_force_eV_per_A": 0.02}, "notes_on_the_results": {"warnings": ["Bi₂Al₄O₉'s bare levels, and so the dipole, are those of its partly filled plane, and may be far from a real surface's. So may the line-up, where the crystals hardly bond.", "The joined cell has rearranged, moving an atom of O in Bi₂Al₄O₉ by 1.5 Å and an atom of La in LaAsTe by 1.5 Å, and another search could end elsewhere.", "The crystals have begun to react or mix, and the values include that. These atoms have lost at least half of their shortest bonds to their own crystal, and are bonded to the other: 1 O of Bi₂Al₄O₉ (from Al to La), 1 O of Bi₂Al₄O₉ (from Bi to La) and 1 La of LaAsTe (from As to O)."]}, "run_times": ["structure search with the learned potential PET-MAD and D3 (180 atoms): 750 s on 16 vCPUs (AMD EPYC).", "r²SCAN+rVV10 potentials and edges of a bulk crystal in our DFT code, 2 runs (12 to 30 atoms): 7 to 10 s each on 16 vCPUs (AMD EPYC, Intel Xeon).", "HSE06 band edges of a bulk crystal in our DFT code (30 atoms): 16 s on 60 vCPUs (AMD EPYC).", "HSE06 band edges of a bulk crystal in our DFT code (12 atoms): 24 s on 16 vCPUs (AMD EPYC).", "r²SCAN+rVV10 relaxation of a slab in our DFT code, 3 runs (60 to 180 atoms): 67 to 442 s each on 16 vCPUs (AMD EPYC, Intel Xeon).", "r²SCAN+rVV10 single point of a slab in our DFT code, 3 runs (60 to 180 atoms): 137 to 304 s each on 16 vCPUs (AMD EPYC, Intel Xeon)."]}